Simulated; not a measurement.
{"formula": "Ba2LaNbO6", "space_group": "R-3", "property": "band gap", "method": {"name": "HSE06, without phonons or spin–orbit coupling, but for the values that name the coupling", "program": "dft"}, "notes": ["HSE06's band edges were sought on its k-mesh, at points where the ground state's bands lie at or near their edges, and where its own levels pointed to a narrower gap. So a place that symmetry doesn't fix is usually taken from those bands, and is only rough.", "Coordinates of k are in the reciprocal axes of the conventional cell."], "structure": {"cell": {"a": 6.159, "c": 14.791}, "sites": [["Ba", "6c", 0, 0, 0.2526], ["La", "3a", 0, 0, 0], ["Nb", "3b", 0, 0, 0.5], ["O", "18f", 0.034, 0.456, 0.2446]], "relaxed_in": "r²SCAN", "starting_structure": "a guess, made by putting other elements into another crystal's structure, and relaxing or resizing it with learned potentials"}, "values": {"band_gap_eV": 4.68, "gap_type": "indirect", "valence_top_at": "near k = (0.17, 0.37, 1.1)", "conduction_bottom_at": "zone-boundary point k = (0, 0.5, 1)", "least_direct_gap_eV": 4.71, "least_direct_gap_at": "zone-boundary point k = (0, 0.5, 1)", "band_gap_with_spin_orbit_eV": 4.68}, "ground_state": {"method": "r²SCAN", "program": "dft", "energy_above_hull_meV_per_atom": 0, "band_gap_eV": 3.69, "magnetic_order": "none"}, "notes_on_the_results": {"notes": ["At their nearest, the two edges' k-points lie 0.19 Å⁻¹ apart.", "Spin–orbit coupling doesn't change the gap in r²SCAN on this structure, and so is taken not to change HSE06's."], "on_the_method": {"known_error": "In our tests on 35 oxides of early transition metals to which it gave over 4 eV, HSE06's gap was always wider than the measured one, mostly an edge of absorption, by 1.0 eV on average."}}, "run_times": {"this_property": ["HSE06 single point with band energies (10 atoms, 3×3×3 k-mesh, bands at 4 k-points): 9 s on 16 vCPUs (AMD EPYC).", "r²SCAN+SOC single point with band energies (10 atoms, 4×4×4 k-mesh, with a search for the band edges over many further k-points): 10 s on 16 vCPUs (AMD EPYC).", "Together these used 5.1 vCPU-minutes.", "Of these, the runs added for a study of the band edges with spin–orbit coupling (methods run: r²SCAN+SOC) used 2.7 vCPU-minutes.", "A calculation may also rest on runs that weren't added for it."]}}